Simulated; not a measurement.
{"reaction": "RhCl3 + H2 → RhH2Cl3", "what": "Oxidative addition in the gas: the metal inserts into the H–H bond of H2.", "about": "One reaction of two uncharged molecules in the gas. The first is a precursor for atomic layer or chemical vapour deposition, a fragment of one or the product of its earlier exchanges, and the other a co-reactant, etchant, by-product or radical that it may meet. Such reactions run where doses overlap, and are only analogues of those on a surface. The reaction was listed by rule, so the same pair may react faster in another way, and its molecules may never have been made. Each is taken as a monomer, though some, such as BH3 and many of Al's, dimerise. Formulas show which atoms are joined, and no multiple bonds.", "method": {"program": "PySCF 2.15.1, in Gaussian basis sets with density fitting. Elements beyond Kr have scalar-relativistic core potentials, and lighter ones no relativity.", "search": "The learned potential OrbMol-v2 searched each molecule's shapes, conformers and spins. It sought the path from random guesses with the bonds half made, and by drawing the free molecules together, and followed each saddle down on both sides. Isomers of one complex are taken to interconvert freely.", "structures": "The lowest few forms of each molecule and the lowest path's saddles were relaxed in ωB97X-D3(BJ), in def2-TZVP with def2-SVP on C and H. So were that path's intermediates, and the reactants' complex and the deepest one where the potential binds them by over 34 kJ/mol, in one whole spin. That functional also gave the harmonic vibrations (by finite differences), the dipoles, the Mayer bond orders and the Hirshfeld charges, whose free atoms are spherical, spin-restricted Hartree–Fock ones.", "energies": "Single points on those structures in def2-TZVPD, with no counterpoise correction. ωB97M-V is the main method, and each molecule has the spin that is lowest in it. Open shells are unrestricted, and so is a singlet saddle, pair's complex or molecule with a partly filled d shell, where ωB97X-D3(BJ) finds that lower. Those states were tested for stability only in that functional, from which the others start. The d⁰ molecules of Cr, Ru and Os were tested too, unless a doubt says otherwise, but are taken as open shells only where all four functionals prefer that by 8 kJ/mol or more, since exact exchange favours it. Other singlet molecules are restricted and untested. r²SCAN has no exact exchange, and usually puts barriers too low. Spin–orbit coupling is left out, but for the levels of free O, OH and halogen atoms, which are from separate first-order PBE0 runs in our DFT code.", "CCSD(T)": "On restricted Hartree–Fock orbitals with a frozen core, in def2-TZVPP, plus MP2's change on going to def2-QZVPP. It isn't extrapolated to a complete basis. Transition metals' outer s and p shells, and the d shells of Ga to Br and In to I, are correlated in these valence bases with no counterpoise correction, which overbinds their saddles and complexes (by up to 26 kJ/mol, or 39%, in a few tests in MP2).", "thermal_terms": "Ideal gases at 1 bar, of rigid rotors with unscaled harmonic vibrations, each in one conformer. The entropy of modes under about 100 cm⁻¹ is damped by Grimme's formula. All the methods share these terms.", "rates": "Transition-state theory from the free reactants over each saddle, with Eckart's tunnelling. That is in series with their meeting, as hard spheres 5 Å across, and with the products' parting, by detailed balance with such a meeting (or for a single product, with its falling apart at kT/h). They're forward rates, in the limit of high pressure, with any complex in a steady state. An error of 10 kJ/mol changes one eightfold at 300 °C. The shared entropies' error can be tenfold too, and isn't in the spread."}, "known_errors": ["Against measurements on small molecules, ωB97M-V missed three of our five marks. Its reaction enthalpies are off by 7 kJ/mol on average (8%) in 27 cases with no transition metal, which passed, and by 20 (24%) in 14 with one, which missed. Its 16 rates of abstraction are off threefold on average, which passed. Its 12 other rates are off twentyfold, and their changes between like cases by 106%, which missed. The worst are its only two of transition metals: Ti(NMe2)4 with NH3 is ten million times too slow, for no known reason, and Fe(CO)4 with H2, which changes spin, 20,000 times too fast. Its 20 activation energies are off by 7 kJ/mol (42%), which missed. In that order CCSD(T), which lacks that Ti case, is off by 6%, 16%, elevenfold, eightfold and 21%. Four more cases have no calculated rate. Nearly all the rates are of silanes and germanes, and none is of Mo, W, Ru, Rh or Ir, nor of an exchange between centres, a silylation, an addition to an oxo or a transfer of O.", "In 47 random cases with a rate, most of them small, a separate search from other random starts gave one over ten times higher in 1 (2%), by 300,000 times, and over ten times lower in 2.", "DFT refines only the potential's lowest saddle for a stage, unless that fails. "], "molecules": {"RhCl3": {"spin": "singlet", "other_spins_over_it_kJ_mol": {"triplet": {"ωB97M-V": 8.6, "PW6B95-D3(BJ)": -3.1, "PBE0-D3(BJ)": -10.5, "r²SCAN-D4": -22.6}, "quintet": {"ωB97M-V": 30.4, "PW6B95-D3(BJ)": 22.2, "PBE0-D3(BJ)": 11.1, "r²SCAN-D4": -10.9}}, "charges_e": ["Rh +0.47"], "dipole_D": 2.44, "symmetry_number": 3}, "H2": {"spin": "singlet", "reacting_bonds": ["H–H 0.76 Å, order 1.00"], "dipole_D": 0.0, "symmetry_number": 2}, "RhH2Cl3": {"spin": "singlet", "reacting_bonds": ["Rh–H 1.56 Å, order 0.57"], "charges_e": ["Rh +0.50"], "dipole_D": 2.3, "symmetry_number": 1}}, "the_parted_bond_in_the_product": "H–H 1.00 Å, order 0.37", "reaction_enthalpy_at_298_K_kJ_mol": {"ωB97M-V": -4.8, "PW6B95-D3(BJ)": 2.4, "PBE0-D3(BJ)": -14.2, "r²SCAN-D4": -19.2, "CCSD(T)": -13.4, "range": "21.6 kJ/mol, 200% of their mean size", "signs": "differ"}, "of_which_zero_point_kJ_mol": 13.5, "reaction_entropy_at_298_K_J_mol_K": -107.2, "ωB97M-V_reaction_free_energy_at_1_bar_kJ_mol": {"100 °C": 35.1, "200 °C": 45.8, "300 °C": 56.5, "400 °C": 67.2}, "paths": [{"whole_spin": "singlet", "tries": 216, "path": "The lowest that one search found. A lower one may exist.", "another_search": "Those tries were in two searches, of which the other gave a path that DFT didn't confirm whole.", "stages": [{"no_saddle_in_DFT": "The potential has one between the reactants' complex and an intermediate with both the old and the new bonds. DFT converged no saddle from it.", "electronic_energy_of_the_potentials_saddle_over_the_free_reactants_kJ_mol": {"ωB97M-V": -2.7, "PW6B95-D3(BJ)": -3.9, "PBE0-D3(BJ)": -3.1, "r²SCAN-D4": -2.5, "range": "1.4 kJ/mol, of values near zero", "signs": "agree"}}, {"saddle_between": "an intermediate with both the old and the new bonds and the product, by descents in DFT", "imaginary_mode_cm-1": "128i", "enthalpy_over_the_free_reactants_at_298_K_kJ_mol": {"ωB97M-V": 9.5, "PW6B95-D3(BJ)": 12.2, "PBE0-D3(BJ)": -0.4, "r²SCAN-D4": -5.2, "CCSD(T)": -2.2, "range": "17.4 kJ/mol, of values near zero", "signs": "differ"}, "of_which_zero_point_kJ_mol": 15.4, "entropy_at_298_K_J_mol_K": -116.5, "parting": ["H–H 0.89 Å, order 0.51"], "forming": ["Rh–H 1.63 Å, order 0.48", "Rh–H 1.65 Å, order 0.38"], "charge_on_the_first_reactants_atoms_e": -0.13, "structure_Å": "Rh 0.00 0.00 0.00; Cl 1.98 0.74 -0.75; Cl -0.72 1.65 1.28; Cl -0.85 -1.53 1.36; H -0.86 0.56 -1.27; H -0.13 1.08 -1.24"}], "lowest_complexes_found": [{"what": "an intermediate with both the old and the new bonds", "enthalpy_over_the_free_reactants_at_298_K_kJ_mol": {"ωB97M-V": -27.3, "PW6B95-D3(BJ)": -23.9, "PBE0-D3(BJ)": -31.8, "r²SCAN-D4": -33.4, "range": "9.5 kJ/mol, 33% of their mean size", "signs": "agree"}, "entropy_at_298_K_J_mol_K": -109.0, "parting": ["H–H 0.80 Å, order 0.70"], "forming": ["Rh–H 1.82 Å, order 0.25", "Rh–H 1.82 Å, order 0.27"], "charge_on_the_first_reactants_atoms_e": -0.1}]}], "rates": {"caution": "Some of these results are doubtful; see the notes after them.", "°C": [100, 200, 300, 400], "log10_rate_constant_cm3_per_molecule_and_s": {"ωB97M-V": [-13.8, -13.3, -13.0, -12.8], "PW6B95-D3(BJ)": [-14.2, -13.7, -13.3, -13.0], "PBE0-D3(BJ)": [-12.4, -12.3, -12.1, -12.0], "r²SCAN-D4": [-11.7, -11.7, -11.7, -11.7], "CCSD(T)": [-12.2, -12.0, -12.0, -11.9], "range": [2.5, 2.0, 1.6, 1.3]}, "ωB97M-V_log10_chance_per_collision": [-5.0, -4.6, -4.3, -4.1], "ωB97M-V_limited_at_300_°C_by": "a saddle", "ωB97M-V_tunnelling_factor_at_the_highest_saddle": [1.0, 1.0, 1.0, 1.0], "notes_on_the_results": {"caution": ["The other search's path has no rate, and may lie lower, so the real rate may be far higher than the one given."]}}, "doubts": ["A single product has to lose its energy in collisions, so at a reactor's low pressure the rate can be far lower, or the product may fall apart in another way.", "Some of these results are doubtful; see the notes after them."], "notes_on_the_results": {"doubts": ["RhCl3 is lower as a triplet in PW6B95-D3(BJ) (3 kJ/mol) and PBE0-D3(BJ) (10 kJ/mol) and r²SCAN-D4 (23 kJ/mol), but every method's values are for the singlet.", "RhCl3 is lower as a quintet in r²SCAN-D4 (11 kJ/mol), but every method's values are for the singlet.", "In ωB97X-D3(BJ) RhH2Cl3 has a singlet form at least 84 kJ/mol lower, in which a new Cl–H bond has formed and a ligand has left the Rh, so it may not last.", "A stage of the singlet path has no saddle in DFT, and its rate takes that stage to be no bottleneck.", "Only one of the two searches found the lowest saddle, and it found no other near it. So this pair's saddles are easily missed, and a far lower one may exist.", "The other search's path has no rate, and may lie lower, so the real rate may be far higher than the one given.", "In the product the parted bond is only 0.24 Å longer than it was, so some of it remains, as a bridge or as in a σ complex."]}, "run_times": ["search over shapes, conformers and spins, with the learned potential OrbMol-v2, 3 runs (2 to 6 atoms): 12 to 32 s each on 4 vCPUs (AMD EPYC, Intel Xeon).", "ωB97X-D3(BJ) relaxations and vibrations, and single points in four functionals, in PySCF, 2 runs (4 to 6 atoms): 2,170 to 2,243 s each on 16 vCPUs (AMD EPYC).", "ωB97X-D3(BJ) relaxations and vibrations, and single points in four functionals, in PySCF (2 atoms): 8 s on 4 vCPUs (AMD EPYC).", "search for a reaction's path, with the learned potential OrbMol-v2, 2 runs (6 atoms): 77 to 193 s each on 16 vCPUs (AMD EPYC, Intel Xeon).", "ωB97X-D3(BJ) saddle search and vibrations, and single points in four functionals, in PySCF, 4 runs (6 atoms): 520 to 1,811 s each on 8 vCPUs (AMD EPYC, Intel Xeon).", "ωB97X-D3(BJ) relaxation of a complex, its vibrations, and single points in four functionals, in PySCF, 2 runs (6 atoms): 129 to 182 s each on 8 vCPUs (AMD EPYC).", "CCSD(T) in a triple-zeta basis, and MP2 in that and a quadruple-zeta one, in PySCF, 4 runs (4 to 6 atoms): 291 to 453 s each on 8 vCPUs (AMD EPYC).", "CCSD(T) in a triple-zeta basis, and MP2 in that and a quadruple-zeta one, in PySCF (2 atoms): 4 s on 4 vCPUs (AMD EPYC)."]}